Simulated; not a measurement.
{"property": "segregation of a dopant, solute or vacancy to a planar fault", "host": "ZnO", "host_structure": "wurtzite", "fault": "I1 stacking fault on (0 0 0 1)", "guest": "Te on a site of O, neutral", "series": ["Guests on sites of O at the I1 stacking fault on (0 0 0 1) in wurtzite ZnO"], "definition": "A segregation energy is that of the cell with the guest at a site, less that with it at the reference, 11.4 Å from the fault's middle. A negative one means that the fault binds the guest. The record is for this charge alone, which needn't be the stable one.", "method": "r²SCAN, with plane waves and PAW, in a fixed periodic cell of 216 sites, in which the faults lie 23 Å apart and the guest 11.2 Å from its images. The learned potential PET-MAD, which knows no charge, relaxed 24 starts, with the guest or its neighbours pushed off each site. r²SCAN relaxed every atom, from each ideal site, shaken and without symmetry. The plane waves faded out smoothly about a cutoff of 540 eV, with Gaussian smearing of 0.01 eV, and energies are taken to zero width. The k-mesh was 2×2×1, shifted off Γ. The DFT code's search for lower electronic states ran on each final structure, and included magnetic ones. HSE06 and PBEsol repeated the main sites as single points on r²SCAN's structures, at 510 and 510 eV. The structures were scaled by 0.999 for PBEsol, which brings the pure host to that functional's own volume. There is no spin–orbit coupling, and no vibration or temperature. Neighbours are listed out to 2.40 Å, or to 1.22 times the nearest one's distance if that is more.", "known_errors": "No segregation energy has been checked against a measurement. Wider or longer cells moved ten guests' energies by 0.003 eV (3%) on average, and at most by 0.019. A search with about three times the starts, and harder shakes, changed one of 32 cases drawn at random by over 0.01 eV: an interstitial H, by 0.08. None of those guests had a lone pair.", "segregation_energy_on_the_site_nearest_the_fault's_middle_eV": {"r2SCAN": -0.072, "HSE06": -0.094, "PBEsol": -0.058}, "agreement": "The methods agree on the sign. They span 0.036, or 48% of their mean size.", "lowest_site_near_the_fault": {"height_ang": -1.62, "segregation_energy_eV": {"r2SCAN": -0.107, "HSE06": -0.111, "PBEsol": -0.089}}, "sites": [{"height_ang": 0.99, "segregation_energy_eV": {"r2SCAN": -0.072, "HSE06": -0.094, "PBEsol": -0.058}, "r2SCAN": {"without_the_guest": {"stacking": "cubic", "neighbours_ang": "3 Zn at 1.971, 1 Zn at 1.983", "bader_charge_e": -1.29}, "neighbours_ang": "3 Zn at 2.471, 1 Zn at 2.504", "move_off_the_site_ang": 0.11, "bader_charge_e": -0.65, "gap_on_a_mesh_that_misses_the_band_edges_eV": 1.55}}, {"height_ang": -1.62, "segregation_energy_eV": {"r2SCAN": -0.107, "HSE06": -0.111, "PBEsol": -0.089}, "r2SCAN": {"without_the_guest": {"stacking": "hexagonal", "neighbours_ang": "3 Zn at 1.971, 1 Zn at 1.978", "bader_charge_e": -1.29}, "neighbours_ang": "3 Zn at 2.470, 1 Zn at 2.502", "move_off_the_site_ang": 0.04, "bader_charge_e": -0.65, "gap_on_a_mesh_that_misses_the_band_edges_eV": 1.53}}, {"height_ang": 3.6, "segregation_energy_eV": {"r2SCAN": 0.029}, "r2SCAN": {"without_the_guest": {"stacking": "hexagonal", "neighbours_ang": "3 Zn at 1.971, 1 Zn at 1.978", "bader_charge_e": -1.29}, "neighbours_ang": "3 Zn at 2.472, 1 Zn at 2.483", "move_off_the_site_ang": 0.04, "bader_charge_e": -0.66, "gap_on_a_mesh_that_misses_the_band_edges_eV": 1.58}}, {"height_ang": -4.23, "segregation_energy_eV": {"r2SCAN": 0.005}, "r2SCAN": {"without_the_guest": {"stacking": "hexagonal", "neighbours_ang": "3 Zn at 1.971, 1 Zn at 1.978", "bader_charge_e": -1.29}, "neighbours_ang": "3 Zn at 2.472, 1 Zn at 2.501", "move_off_the_site_ang": 0.1, "bader_charge_e": -0.66, "gap_on_a_mesh_that_misses_the_band_edges_eV": 1.48}}, {"height_ang": -9.44, "segregation_energy_eV": {"r2SCAN": 0.0}, "r2SCAN": {"without_the_guest": {"stacking": "hexagonal", "neighbours_ang": "3 Zn at 1.971, 1 Zn at 1.978", "bader_charge_e": -1.29}, "neighbours_ang": "3 Zn at 2.472, 1 Zn at 2.502", "move_off_the_site_ang": 0.09, "bader_charge_e": -0.66, "gap_on_a_mesh_that_misses_the_band_edges_eV": 1.51}}, {"height_ang": 11.42, "role": "the reference", "stands_at_eV": 0.0, "r2SCAN": {"without_the_guest": {"stacking": "hexagonal", "neighbours_ang": "3 Zn at 1.971, 1 Zn at 1.978", "bader_charge_e": -1.29}, "neighbours_ang": "3 Zn at 2.472, 1 Zn at 2.502", "move_off_the_site_ang": 0.09, "bader_charge_e": -0.66, "gap_on_a_mesh_that_misses_the_band_edges_eV": 1.52}}], "change_in_the_fault's_energy_for_each_percent_of_those_sites_mJ_per_m2": {"about": "It's an estimate for dilute guests spread at random, with no segregation. One part sums the energies on the 4 atomic planes of O nearest the fault, and is uncertain by about 0.4, from the reference alone. The other is from the clean fault's energies in the DFT code under biaxial strains of ±2%, as each per cent changes the lattice by +0.297%, taken as alike along all axes.", "r2SCAN": -0.5, "its_parts": {"from_the_sites": -2.5, "from_the_lattice": 2.0}}, "relaxation_volume_at_the_reference_from_the_cell's_pressure_r2SCAN_ang3": 21.0, "clean_fault_r2SCAN": {"energy_mJ_per_m2": 34.0, "expansion_along_the_normal_ang": 0.012, "volume_for_each_site_ang3": 11.82}, "perfect_crystal_r2SCAN": {"space_group": "P6_3mc (186)", "unstrained_cell_to_which_the_indices_refer": {"a_ang": 3.236, "b_ang": 3.236, "c_ang": 5.212, "alpha": 90.0, "beta": 90.0, "gamma": 120.0}, "bulk_modulus_at_fixed_shape_and_sites_GPa": 150, "unstrained_gap_eV": 1.26}, "structures_r2SCAN": {"about": "The atoms are those nearest the guest, in Å from it, with z along the fault's normal.", "cell_ang": [[9.707, -5.604, 0.0], [0.0, 11.208, 0.0], [-1.618, 0.934, 23.465]], "at_a_height_of_0.99_ang": ["Te 0.000 0.000 0.000", "Zn -0.001 -2.303 0.894", "Zn 1.995 1.152 0.894", "Zn -1.995 1.151 0.894", "Zn -0.001 0.000 -2.504", "Zn -0.001 0.000 3.259", "O 1.706 -0.985 -2.669", "O -1.707 -0.985 -2.670", "O 0.000 1.970 -2.670", "O 1.699 2.923 0.109", "O 1.681 -2.933 0.109", "O 3.381 0.010 0.109", "O -1.682 -2.933 0.109", "O -3.382 0.010 0.108", "O -1.699 2.923 0.108", "O -1.691 0.976 2.832", "O 0.000 -1.953 2.833", "O 1.691 0.976 2.833"], "at_the_reference": ["Te 0.000 0.000 0.000", "Zn -1.994 1.151 0.902", "Zn -0.001 -2.301 0.903", "Zn 1.993 1.151 0.903", "Zn 0.000 0.000 -2.502", "Zn -0.001 0.000 3.261", "O 0.000 -1.964 -2.694", "O 1.701 0.982 -2.694", "O -1.702 0.982 -2.695", "O 1.666 -2.937 0.094", "O 1.710 2.912 0.093", "O 3.377 0.025 0.094", "O -1.667 -2.938 0.093", "O -3.378 0.025 0.093", "O -1.711 2.912 0.093", "O -1.690 0.975 2.834", "O 1.689 0.975 2.835", "O -0.001 -1.952 2.835"]}, "run_times": ["r²SCAN relaxation of the perfect crystal, in the DFT code (4 atoms): 13 s on 8 vCPUs (AMD EPYC).", "r²SCAN relaxation of a fault, with single points of it and of the perfect crystal, in the DFT code (18 atoms): 54 s on 16 vCPUs (AMD EPYC).", "a search of a guest's sites and forms on the learned potential PET-MAD (216 atoms): 340 s on 16 vCPUs (AMD EPYC).", "r²SCAN runs of the wide cell without a guest, in the DFT code, 2 runs (216 atoms): 46 to 176 s each on 16 vCPUs (AMD EPYC, Intel Xeon Platinum 8488C).", "r²SCAN relaxation and single point of a guest at one site, in the DFT code, 6 runs (216 atoms): 510 to 1,015 s each on 16 vCPUs (AMD EPYC, Intel Xeon).", "HSE06 single points on r²SCAN's structures, in the DFT code (216 atoms): 76 s on one H100.", "PBEsol search for the perfect crystal's volume, in the DFT code (4 atoms): 4 s on 8 vCPUs (AMD EPYC).", "PBEsol single points on r²SCAN's structures, in the DFT code, 3 runs (216 atoms): 143 to 522 s each on 16 vCPUs (AMD EPYC, Intel Xeon)."]}